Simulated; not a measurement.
{"material": "I4/mmm BaO₂(001) on I-4 ZnGa₂S₄(100)", "family": "junctions of semiconductors and insulators", "design": {"substrate": "ZnGa2S4", "film": "BaO2", "fit": 1}, "method": "One abrupt interface between two stoichiometric slabs in vacuum, at 0 K, with the film strained to the substrate. Indices are on the axes of each space group's standard setting. Each crystal was relaxed beforehand in r²SCAN+rVV10 in VASP. The learned potential PET-MAD ranked its faces and endings, and with D3 chose the arrangement, and but for magnetic metals and some other magnets set the film's thinning and inner displacements and each slab's far face, which DFT holds as they are. r²SCAN+rVV10 in our DFT code (PAW, 480 eV, dipole correction) relaxed up to 6 Å on each side of the interface, and the same atoms of each slab alone, for up to three pairs of endings. The values are those of the pair with the highest work of separation less the cost of its two cuts, which is the potential's less what the bare slabs gain in DFT. Band edges are those of the unstrained bulk crystals in HSE06, plus any spin–orbit shift from r²SCAN in VASP, lined up by the atoms' potentials in each slab's middle, and followed to the interface along any field there.", "check_against_measurements": {"summary": "The valence offsets were compared with published measurements on 103 pairs, whatever face was measured, and the conduction offsets on 40, many of them derived from measured gaps. They were 0.91 and 0.93 eV off (root mean square). Half of the valence offsets were within 0.38 eV, but 19 missed by over 1 eV, and the worst by 3.9 eV. Sorted afterwards, those with a face that is said to be made neutral by a partly filled plane, or with a warning of a field, did no better than predicting no change, and those with a gap of over 6 eV were about 1.2 eV off. The work and the dipole are unchecked. About a fifth of the library was added after this comparison: most of its magnets, ordered alloys and semimetals, every crystal of over 24 atoms, and those with Pr, Nd or a noble gas.", "properties": {"valence offset": {"bar": "missed, with a mean error in a change of 0.92 eV, against a bar of 0.35 and 1.76 for predicting no change", "least_change_taken_as_resolved": "0.95 eV"}, "conduction offset": {"bar": "missed, with a mean error in a change of 0.70 eV, against a bar of 0.35 and 1.42 for predicting no change", "least_change_taken_as_resolved": "0.95 eV"}}}, "known_limit": "Our DFT code often warns that a k-mesh, which is shifted off Γ, lacks the crystal's symmetry. For 107 bulk crystals with that warning, the HSE06 gaps were within 0.1 eV of VASP's. Its effect on the slabs is untested.", "warnings": ["Nothing tests how far the two crystals would react in time, or whether this interface could be grown. Other faces, endings or oxygen contents can give very different values."], "caution": "Some of these results are doubtful; see the notes after them.", "substrate": {"formula": "ZnGa2S4", "space_group": "I-4", "lattice_lengths_A": [5.279, 5.279, 10.337], "face": "(100)", "cells_in_the_ending": 1, "outer_planes_before_relaxing": "S₂, ZnGa₂ at 1.4 Å, S₄ at 2.7 Å (the cut goes through a plane of S₄, and leaves it partly filled, with S₂)", "on_the_relaxed_bare_face": "each element's outermost atom lies at a depth of 0.0 Å for S, 1.2 Å for Ga and 1.7 Å for Zn", "hse06_gap_eV": 3.57, "r2scan_rvv10_gap_without_spin_orbit_coupling_eV": 2.95, "spin_orbit_coupling_included": true, "bare_ionisation_energy_eV": 7.73, "bare_electron_affinity_eV": 4.15}, "film": {"formula": "BaO2", "space_group": "I4/mmm", "lattice_lengths_A": [3.79, 3.79, 6.813], "face": "(001)", "cells_in_the_ending": 1, "outer_planes_before_relaxing": "O, Ba at 0.7 Å, O at 1.5 Å", "on_the_relaxed_bare_face": "each element's outermost atom lies at a depth of 0.0 Å for O and 0.8 Å for Ba", "note": "The lattice lengths are the unstrained crystal's, and the bare levels the strained film's.", "hse06_gap_eV": 3.86, "r2scan_rvv10_gap_without_spin_orbit_coupling_eV": 2.68, "spin_orbit_coupling_included": true, "bare_ionisation_energy_eV": 5.46, "bare_electron_affinity_eV": 1.6}, "fit": "4 cells of BaO₂(001) on 1 of ZnGa₂S₄(100), with [110] along [010], in 54.6 Å² and 121 atoms; the film is strained by −1.5% and −3.6% in the plane and +1.5% along its normal", "values": {"valence_offset_eV": 1.96, "conduction_offset_eV": 2.24, "work_of_separation_J_per_m2": 0.25, "shortest_distance_across_A": 2.94, "interface_dipole_eV": -0.31, "alignment": "staggered (type II), with the lower conduction edge in ZnGa₂S₄ and the higher valence edge in BaO₂"}, "standard_errors": {}, "definitions": {"valence_offset_eV": "The film's valence edge less the substrate's.", "conduction_offset_eV": "The film's conduction edge less the substrate's.", "work_of_separation_J_per_m2": "The energy to part the interface into two relaxed slabs, with the film still strained.", "shortest_distance_across_A": "The shortest distance between an atom of the substrate and one of the film.", "interface_dipole_eV": "How far joining raises the film's levels against the substrate's, from where a common vacuum level puts them."}, "search": ["the learned potential PET-MAD, with D3's dispersion, relaxed 32 placings, and has a work of separation of 0.34 J/m² for this one", "ZnGa₂S₄ ends, before relaxing and in one cell of its face, in S₂, ZnGa₂ at 1.4 Å, S₄ at 2.7 Å (the cut goes through a plane of S₄, and leaves it partly filled, with S₂)", "BaO₂ ends, before relaxing and in one cell of its face, in O, Ba at 0.7 Å, O at 1.5 Å"], "other_endings": [], "bonding": "shortest distance across 2.94 Å (O–S, the film's atom first); contacts within 1.17 times their covalent radii and 0.7 Å of both atoms' shortest: Ba–S 5.5 per nm² at 3.55–3.58 Å", "structure": {"cell_A": [[5.279, 0.0, 0.0], [0.0, 10.337, 0.0], [0.0, 0.0, 53.76]], "symbols": "S S Zn Ga Ga S S S S Zn Ga Ga S S S S Zn Ga Ga S S S S Zn Ga Ga S S S S Zn Ga Ga S S S S Zn Ga Ga S S S S Zn Ga Ga S S O Ba O O Ba O O Ba O O Ba O O Ba O O Ba O O Ba O O Ba O O Ba O O Ba O O Ba O O Ba O O Ba O O Ba O O Ba O O Ba O O Ba O O Ba O O Ba O O Ba O O Ba O O Ba O O Ba O O Ba O", "substrate_atoms": 49, "positions_from_the_learned_potential_A": [[1.37, 1.21, 6.94], [3.92, 3.96, 7.06], [0.3, 0.4, 8.67], [4.95, 4.75, 8.78], [2.6, 2.52, 8.18], [3.95, 6.54, 9.7], [1.38, 8.98, 9.74], [1.37, 3.78, 9.79], [3.9, 1.4, 9.8], [2.62, 5.21, 11.12], [2.67, 10.33, 11.09], [0.02, 7.77, 11.1], [1.31, 1.34, 12.36], [4.01, 3.83, 12.4], [3.91, 8.98, 12.43], [1.33, 6.54, 12.5], [5.28, 0.0, 13.74], [5.28, 5.17, 13.74], [2.64, 2.58, 13.74], [3.94, 6.52, 15.0], [1.38, 8.98, 15.04], [1.26, 3.81, 15.08], [3.98, 1.36, 15.12], [2.64, 5.17, 16.38], [2.64, 0.0, 16.38], [5.28, 7.75, 16.38], [1.3, 1.36, 17.64], [4.02, 3.81, 17.68], [3.9, 8.98, 17.72], [1.34, 6.52, 17.76], [5.28, 0.0, 19.02], [5.28, 5.17, 19.02], [2.64, 2.58, 19.02], [3.95, 6.55, 20.28], [1.37, 8.97, 20.33], [1.26, 3.83, 20.37], [3.97, 1.34, 20.41], [2.64, 5.22, 21.62], [2.63, 10.33, 21.65], [5.27, 7.77, 21.67], [1.38, 1.38, 22.96], [3.9, 3.8, 22.98], [3.88, 8.96, 23.03], [1.33, 6.55, 23.09], [4.99, 0.36, 24.06], [0.32, 4.77, 23.97], [2.67, 2.52, 24.54], [1.34, 3.93, 25.7], [3.91, 1.2, 25.78], [5.14, 2.55, 46.82], [2.5, 2.55, 46.06], [5.13, 2.55, 45.32], [2.5, 2.56, 43.38], [5.14, 2.56, 42.63], [2.5, 2.56, 41.9], [5.14, 2.56, 39.94], [2.5, 2.56, 39.19], [5.14, 2.56, 38.44], [2.5, 2.56, 36.48], [5.14, 2.56, 35.73], [2.5, 2.56, 34.99], [5.14, 2.56, 33.02], [2.49, 2.56, 32.25], [5.13, 2.56, 31.54], [2.48, 2.56, 29.63], [5.12, 2.54, 28.71], [2.47, 2.57, 28.15], [5.14, 7.72, 46.82], [2.5, 7.72, 46.06], [5.13, 7.72, 45.32], [2.5, 7.73, 43.38], [5.14, 7.73, 42.63], [2.5, 7.73, 41.9], [5.14, 7.73, 39.94], [2.5, 7.73, 39.19], [5.14, 7.73, 38.44], [2.5, 7.73, 36.48], [5.14, 7.73, 35.73], [2.5, 7.73, 34.99], [5.14, 7.73, 33.02], [2.5, 7.73, 32.27], [5.13, 7.72, 31.55], [2.5, 7.73, 29.59], [5.14, 7.72, 28.88], [2.5, 7.72, 28.11], [2.5, 5.13, 46.82], [5.14, 5.14, 46.06], [2.5, 5.14, 45.32], [5.14, 5.15, 43.38], [2.5, 5.14, 42.63], [5.14, 5.14, 41.9], [2.5, 5.14, 39.94], [5.14, 5.15, 39.19], [2.5, 5.14, 38.44], [5.14, 5.14, 36.48], [2.5, 5.15, 35.73], [5.14, 5.14, 34.99], [2.5, 5.14, 33.02], [5.13, 5.13, 32.26], [2.49, 5.16, 31.55], [5.09, 5.12, 29.61], [2.47, 5.13, 28.82], [5.09, 5.16, 28.12], [2.5, 10.3, 46.82], [5.14, 10.3, 46.06], [2.5, 10.3, 45.32], [5.14, 10.31, 43.38], [2.5, 10.31, 42.63], [5.14, 10.31, 41.9], [2.5, 10.31, 39.94], [5.14, 10.31, 39.19], [2.5, 10.31, 38.44], [5.14, 10.31, 36.48], [2.5, 10.31, 35.73], [5.14, 10.31, 34.99], [2.5, 10.31, 33.02], [5.14, 10.32, 32.26], [2.5, 10.3, 31.55], [5.19, 10.31, 29.63], [2.54, 10.32, 28.79], [5.2, 10.26, 28.15]], "relaxed_positions_A": [[1.37, 1.21, 6.94], [3.92, 3.96, 7.06], [0.3, 0.4, 8.67], [4.95, 4.75, 8.78], [2.6, 2.52, 8.18], [3.95, 6.54, 9.7], [1.38, 8.98, 9.74], [1.37, 3.78, 9.79], [3.9, 1.4, 9.8], [2.62, 5.21, 11.12], [2.67, 10.33, 11.09], [0.02, 7.77, 11.1], [1.31, 1.34, 12.36], [4.01, 3.83, 12.4], [3.91, 8.98, 12.43], [1.33, 6.54, 12.5], [5.28, 0.0, 13.74], [5.28, 5.17, 13.74], [2.64, 2.58, 13.74], [3.94, 6.52, 15.0], [1.38, 8.98, 15.04], [1.26, 3.81, 15.08], [3.98, 1.36, 15.12], [2.64, 5.17, 16.38], [2.64, 0.0, 16.38], [5.28, 7.75, 16.38], [1.3, 1.36, 17.64], [4.02, 3.81, 17.68], [3.9, 8.98, 17.72], [1.34, 6.52, 17.76], [5.28, 0.0, 19.02], [5.28, 5.17, 19.02], [2.64, 2.58, 19.02], [3.95, 6.55, 20.26], [1.37, 8.97, 20.32], [1.26, 3.83, 20.36], [3.97, 1.34, 20.4], [2.65, 5.23, 21.64], [2.61, 10.32, 21.66], [5.26, 7.76, 21.66], [1.37, 1.39, 22.92], [3.9, 3.8, 22.97], [3.89, 8.97, 23.01], [1.32, 6.55, 23.07], [4.99, 0.39, 24.06], [0.31, 4.75, 23.99], [2.66, 2.52, 24.56], [1.33, 3.92, 25.71], [3.89, 1.19, 25.78], [5.14, 2.55, 46.81], [2.5, 2.55, 46.06], [5.14, 2.55, 45.32], [2.5, 2.56, 43.38], [5.14, 2.55, 42.63], [2.5, 2.56, 41.9], [5.14, 2.56, 39.94], [2.5, 2.56, 39.19], [5.14, 2.56, 38.44], [2.5, 2.56, 36.48], [5.14, 2.56, 35.73], [2.5, 2.56, 34.99], [5.14, 2.56, 33.02], [2.5, 2.55, 32.28], [5.14, 2.56, 31.54], [2.48, 2.57, 29.6], [5.13, 2.55, 28.82], [2.49, 2.56, 28.11], [5.14, 7.71, 46.81], [2.5, 7.71, 46.06], [5.14, 7.72, 45.32], [2.5, 7.73, 43.38], [5.14, 7.72, 42.63], [2.5, 7.72, 41.9], [5.14, 7.72, 39.94], [2.5, 7.73, 39.19], [5.14, 7.72, 38.44], [2.5, 7.72, 36.48], [5.14, 7.73, 35.73], [2.5, 7.72, 34.99], [5.14, 7.72, 33.02], [2.5, 7.73, 32.29], [5.14, 7.72, 31.54], [2.51, 7.73, 29.57], [5.15, 7.72, 28.89], [2.51, 7.72, 28.07], [2.5, 5.13, 46.81], [5.14, 5.13, 46.06], [2.5, 5.13, 45.32], [5.14, 5.14, 43.38], [2.5, 5.14, 42.63], [5.14, 5.14, 41.9], [2.5, 5.14, 39.94], [5.14, 5.14, 39.19], [2.5, 5.14, 38.44], [5.14, 5.14, 36.48], [2.5, 5.14, 35.73], [5.14, 5.14, 34.99], [2.5, 5.14, 33.02], [5.14, 5.13, 32.29], [2.5, 5.15, 31.54], [5.11, 5.14, 29.57], [2.49, 5.15, 28.87], [5.12, 5.14, 28.08], [2.5, 10.3, 46.81], [5.14, 10.3, 46.06], [2.5, 10.3, 45.32], [5.14, 10.31, 43.38], [2.5, 10.31, 42.63], [5.14, 10.31, 41.9], [2.5, 10.31, 39.94], [5.14, 10.31, 39.19], [2.5, 10.31, 38.44], [5.14, 10.31, 36.48], [2.5, 10.31, 35.73], [5.14, 10.31, 34.99], [2.5, 10.31, 33.02], [5.15, 10.31, 32.29], [2.51, 10.3, 31.54], [5.19, 10.3, 29.6], [2.53, 10.31, 28.85], [5.19, 10.28, 28.11]], "largest_force_eV_per_A": 0.068}, "notes_on_the_results": {"warnings": ["ZnGa₂S₄'s bare levels, and so the dipole, are those of its partly filled plane, and may be far from a real surface's. So may the line-up, where the crystals hardly bond.", "In the slab of BaO₂, the elements' potentials have shifted from the bulk's by amounts that differ by 0.34 eV, and their mean places its edges."]}, "run_times": ["structure search with the learned potential PET-MAD and D3 (121 atoms): 176 s on 16 vCPUs (AMD EPYC).", "r²SCAN+rVV10 potentials and edges of a bulk crystal in our DFT code, 2 runs (3 to 7 atoms): 4 to 5 s each on 16 vCPUs (AMD EPYC, Intel Xeon).", "HSE06 band edges of a bulk crystal in our DFT code, 2 runs (3 to 7 atoms): 8 to 12 s each on 16 vCPUs (AMD EPYC).", "r²SCAN+rVV10 relaxation of a slab in our DFT code, 3 runs (49 to 121 atoms): 53 to 804 s each on 16 vCPUs (AMD EPYC, Intel Xeon).", "r²SCAN+rVV10 single point of a slab in our DFT code, 3 runs (49 to 121 atoms): 20 to 283 s each on 16 vCPUs (AMD EPYC, Intel Xeon)."]}